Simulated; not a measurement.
{"formula": "V2SiTe4", "space_group": "P2_1/c", "property": "magnetic ground state among collinear orders", "method": {"name": "r²SCAN+rVV10", "program": "dft", "known_error": "On insulators without a U in our tests, it told rightly whether a magnet has a net moment or is an antiferromagnet in 124 of 135, missed measured ordered moments by 0.4 μB on average, and gave an order to 9 of 22 that really have none. Its competing phases and elements may have used any of our builds. Put on one zero, their energies agreed within 0.13 meV per atom in nine of ten, but about one magnetic run in fifty ended in another state."}, "notes": ["The moments are spins alone, and a site's is that within a sphere whose radius is about 0.4 of its atom's shortest bond.", "A label such as V1 counts that element's sites, in the structure's order.", "The values with spin–orbit coupling rest on a further run, with no atom moved and the spins started along c. All the others leave it out.", "Without a U, the gap in r²SCAN+rVV10 of a compound with moments on an open d shell can be several times too narrow."], "caution": "Some of these results are doubtful; see the notes after them.", "values": {"magnetic_order": "ferrimagnetic", "kind_of_order_is_decided_in_this_method": true, "net_moment_μB_per_formula_unit": 0.0, "site_moments_μB": {"V1": 1.24, "V2": -1.24}, "with_spin_orbit": {"sizes_of_spin_moments_μB": {"V": 1.25}}, "without_it_on_the_same_k_points": {"sizes_of_spin_moments_μB": {"V": 1.24}}, "list_of_orders": [{"order": "the ground state's order (spins opposed in all of the V1–V2 pairs at 2.69 Å, all at 3.39 Å, none of the V1–V1 pairs at 7.15 Å and all of the V1–V2 pairs at 7.44 Å)", "energy_meV_per_magnetic_atom": -71}, {"order": "spins opposed in all of the V1–V2 pairs at 2.69 Å, all at 3.39 Å, all of the V1–V1 pairs at 7.15 Å and none of the V1–V2 pairs at 7.44 Å", "energy_meV_per_magnetic_atom": -70}, {"order": "spins opposed in all of the V1–V2 pairs at 2.69 Å, half at 3.39 Å, half of the V1–V1 pairs at 7.15 Å and half of the V1–V2 pairs at 7.44 Å (0.5 to 1.1 μB on V)", "energy_meV_per_magnetic_atom": -38}, {"order": "no moments", "energy_meV_per_magnetic_atom": 0}]}, "structure": {"cell": {"a": 6.24, "b": 7.646, "c": 14.898, "beta": 106.96}, "sites": [["V", "4e", 0.1486, 0.0343, 0.2498], ["V", "4e", 0.3517, 0.7156, 0.2501], ["Si", "4e", 0.2499, 0.1251, 0.7503], ["Te", "4e", 0.0614, 0.2394, 0.8774], ["Te", "4e", 0.1155, 0.7378, 0.8772], ["Te", "4e", 0.3846, 0.5118, 0.6226], ["Te", "4e", 0.4379, 0.0115, 0.6229]], "relaxed_in": "r²SCAN+rVV10", "starting_structure": "a guess, made by putting other elements into another crystal's structure, and relaxing or resizing it with learned potentials"}, "ground_state": {"method": "r²SCAN+rVV10", "program": "dft", "energy_above_hull_meV_per_atom": 67}, "notes_on_the_results": {"notes": ["By their coarse meshes of k-points, the list's energies can be several meV off.", "Its opposed V moments are equal, as in an antiferromagnet, and it counts as ferrimagnetic only because no symmetry relates their sites. Spins are opposed in all of the V1–V2 pairs at 2.75 Å and in all at 3.41 Å.", "This is the lowest state found from 55 collinear starts. The list's distances and energies, per V, are from rougher runs with fewer k-points, on the structure relaxed from parallel spins. With the two compared states relaxed and with the full k-points, this state lies 83 meV per V below the state without moments. The list leaves out further states, from −35 up."]}}